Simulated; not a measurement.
{"what": "One Ar atom of 15 eV hits Mo(110), with half a layer of O in threefold hollows (2×1), along the normal, as an ion from a plasma would", "aimed_at": "a point 0.1 Å from the highest Mo atom", "series": "Other records change one of the energy, the projectile, the angle, the aim and the surface.", "method": "Born–Oppenheimer dynamics on r²SCAN forces from plane-wave PAW DFT in VASP, at a cutoff of 400 eV, with the PAW files Mo_sv_GW, O_GW_new and Ar_GW, the Γ point, Gaussian smearing of 0.2 eV and no dipole correction. Our script moved the atoms by velocity Verlet, with a varying time step. The slab was relaxed in r²SCAN, to forces of 0.03 eV/Å, and starts at rest, with no thermal or zero-point motion. The Ar arrives as a neutral atom with 15 eV far from the surface, and stands for an ion that has been neutralised on its way in. The atoms at the slab's back are on weak springs, with friction and a mass of at least 16 daltons, so that they take up the shock as a deep solid would. Atoms over 5.4 Å to the side of the first contact have a weaker friction, which takes up what would have spread sideways, unless the projectile has touched them or they're off their sites. Spin-polarised states are tried as atoms come loose, but only for H and for those with two or more unpaired electrons when free, and not always for fast ones, which can be taken out from 1 Å beyond a bond's length. If a trial's state is lower, and the atom or group that gains the moment is loose, that gets the difference back as motion, having been pulled back by too high a state. Otherwise the difference is lost. Whatever comes clear of the slab is taken out of the cell, and its energy is corrected for the rest of its way by calculating it and the slab apart. The run ends 60 fs after the last atom had 1 eV or was on its way out, or at a limit of time or steps. It goes on for up to 510 fs after the hardest collision while a halogen, or a projectile heavier than He, is driven in and most of the energy is potential, since it may then rebound. If a bond has changed, an atom other than H is over 2 Å from its place, or the slab has gained or lost an atom, it's then relaxed with its back held, which is a sudden quench.", "surface": "The slab was cut from the bulk crystal, with 4 atomic layers. The lowest 2 are held at the bulk's places. The pattern of O is borrowed from W(110). For this impact it was repeated sideways, to 1.62 times the area and thickened by 2.2 Å of its crystal. The cell is Mo₁₃₀O₁₃, over 182 Å², and 10.0 Å thick. Here only 26 atoms count as its back, and the rest are free.", "known_errors": "This is one trajectory, and no yield or mean. The first collision changes smoothly with the aim and the energy, but what leaves and what damage stays can change wholly with a shift of a few tenths of an Å, as a real surface's vibrations would bring. The surface is undamaged, where one under a plasma is soon disordered. The electrons stay in their ground state, so an ion's neutralisation energy and any heating of the electrons are left out. Along the part of its path that lies no more than 1 Å outside the slab, Lindhard and Scharff's formula puts the projectile's loss to them at 0.5 eV (3% of its energy), which is only a rough guide for so slow an atom. The usual cells' sizes and frictions were tested with the learned potential NEP89 and a ZBL repulsion, on 780 impacts of Ar at 25 to 75 eV on 13 surfaces, against cells of about 800 to 1,500 atoms, which for the amorphous ones were wider but no deeper. The projectile's fate was the same in 97%, and the energy that it kept differed by a mean 0.4% of the impact's. Where either cell lost an atom off its top, both lost as many in about 70%. The counts of broken bonds differed by 28% of their mean. This sort of impact hasn't been checked against measurements.", "depths": "Depths count down from the host's top, which is the highest atom of its own elements in the slab at rest, outside any loose molecule, and are negative above that. Bonds are judged by distance.", "first_atoms_near_the_line_of_flight_in_r²SCAN": [{"atom": "O", "depth_Å": -1.12, "off_the_line_by_Å": 1.77, "bonded_to": "3 Mo", "its_shortest_bond_Å": 2.03, "Bader_charge_e": -1.08}, {"atom": "O", "depth_Å": -1.12, "off_the_line_by_Å": 1.78, "bonded_to": "3 Mo", "its_shortest_bond_Å": 2.03, "Bader_charge_e": -1.08}, {"atom": "Mo", "depth_Å": 0.0, "off_the_line_by_Å": 0.1, "bonded_to": "10 Mo and 2 O", "its_shortest_bond_Å": 2.04, "Bader_charge_e": 0.61}, {"atom": "Mo", "depth_Å": 2.27, "off_the_line_by_Å": 1.51, "bonded_to": "14 Mo", "its_shortest_bond_Å": 2.69, "Bader_charge_e": 0.04}], "outcome_in_r²SCAN": "The Ar is reflected, and keeps 5.52 eV (36.8% of its energy). Nothing else leaves within 334 fs. No bond is left broken or new.", "the_trajectory_in_r²SCAN": {"fs": 334, "steps": 129, "the_projectile's_greatest_depth_Å": -1.61, "its_closest_approaches_Å": {"Mo": 1.74, "O": 2.13}, "what_came_clear": [{"what": "Ar", "through": "the top", "clear_after_fs": 128, "kinetic_energy_far_away_eV": 5.52, "degrees_from_the_normal": 41, "turned_by_degrees": 139, "cost_of_the_rest_of_its_way_when_taken_out_eV": 0.02}], "greatest_kinetic_energy_of_one_of_the_slab's_atoms_eV": {"Mo": {"in_the_trajectory": 5.55, "from_a_head-on_collision_of_two_free_atoms": 12.45}, "O": {"in_the_trajectory": 1.14, "from_a_head-on_collision_of_two_free_atoms": 12.25}}, "where_the_energy_is_at_the_end_eV": {"the_motion_of_all_that_left": 5.52, "the_motion_of_all_that_stayed": 2.99, "potential_energy": 4.8, "taken_up_by_friction": 1.82, "lost_by_the_total's_error": -0.13}, "some_steps": {"columns": ["fs", "the projectile's depth, Å", "its kinetic energy, eV", "its nearest atom, Å", "the slab's kinetic energy, eV", "the potential energy, eV"], "rows": [[1.3, -4.21, 15.03, "O 3.56", 0.0, -0.03], [8.9, -3.56, 14.94, "O 3.02", 0.0, 0.02], [16.6, -2.91, 14.36, "O 2.53", 0.01, 0.61], [24.7, -2.26, 11.84, "O 2.19", 0.25, 2.88], [36.3, -1.63, 1.72, "Mo 1.74", 2.86, 10.48], [51.4, -1.91, 4.77, "Mo 2.58", 6.33, 3.93], [64.5, -2.38, 5.39, "Mo 2.90", 3.59, 6.1], [77.2, -2.85, 5.5, "O 3.04", 3.39, 6.19], [89.8, -3.34, 5.52, "O 3.05", 3.68, 5.85], [115.0, -4.31, 5.53, "O 3.41", 2.4, 7.09], [127.5, -4.8, 5.53, "O 3.78", 2.66, 6.8], [167.8, null, null, null, 4.11, 5.2], [334.5, null, null, null, 3.0, 4.8]]}}, "the_hardest_collision": {"about": "The step with the greatest force on the projectile, before anything had left. Its potential energy counts from the slab at rest and the projectile far away, and is a single point in each method on r²SCAN's structures. ", "fs": 36.3, "depth_Å": -1.63, "nearest_atom": "Mo", "distance_Å": 1.74, "r²SCAN_force_eV_per_Å": 33.2, "the_projectile's_kinetic_energy_eV": 1.72, "potential_energy_eV": {"r²SCAN": 10.47, "r²SCAN+rVV10": 10.25, "PBEsol": 9.72, "RPBE": 11.2}, "the_methods'_spread": "1.48 eV, which is 10% of the impact's energy"}, "starting_structure": {"about": "36 atoms at and beneath the first contact, relaxed in r²SCAN. All places are in Cartesian Å, with x and y from the aim, and z from the host's top. The line of flight crosses x = y = 0 at z = 0.00.", "cell": [[-9.076, 10.268, 0.0], [-6.353, -12.835, 0.0], [0.0, 0.0, 24.0]], "atoms": ["O -0.63 -1.66 1.12", "O -1.53 0.91 1.12", "O 3.91 0.91 1.12", "O 0.28 -4.22 1.12", "O -2.44 3.48 1.12", "O 3.00 3.48 1.12", "O 4.82 -1.66 1.12", "Mo -0.09 -0.03 0.00", "Mo -1.00 2.53 0.00", "Mo 0.81 -2.60 0.00", "Mo 4.44 2.53 0.00", "Mo 2.50 0.07 -0.08", "Mo -2.95 0.07 -0.08", "Mo 1.59 2.64 -0.08", "Mo -2.04 -2.50 -0.08", "Mo 3.40 -2.49 -0.08", "Mo -3.86 2.64 -0.08", "Mo -1.13 -5.06 -0.08", "Mo 0.68 5.21 -0.08", "Mo -1.04 -1.28 -2.22", "Mo -1.94 1.29 -2.22", "Mo 3.50 1.29 -2.22", "Mo -0.13 -3.84 -2.22", "Mo 4.41 -1.28 -2.22", "Mo 2.59 3.86 -2.22", "Mo -2.85 3.86 -2.22", "Mo 0.76 1.30 -2.27", "Mo 1.67 -1.27 -2.27", "Mo -0.14 3.87 -2.27", "Mo -3.77 -1.26 -2.27", "Mo 2.58 -3.83 -2.27", "Mo -2.87 -3.83 -2.27", "Mo 2.61 -0.01 -4.49", "Mo -0.13 0.01 -4.49", "Mo 0.78 -2.56 -4.49", "Mo -1.03 2.58 -4.49"]}, "run_times": ["r²SCAN relaxation in VASP (143 atoms): 10,318 s on 32 vCPUs (AMD EPYC).", "single points of a free atom or molecule in VASP, in several spin states (r²SCAN) (1 atoms): 32 s on 16 vCPUs (AMD EPYC).", "a leg of a r²SCAN trajectory in VASP, 3 runs (144 atoms): 7,183 to 12,317 s each on 32 vCPUs (AMD EPYC, Intel Xeon).", "single points in VASP (r²SCAN, r²SCAN+rVV10, PBEsol, RPBE), 2 runs (143 to 144 atoms): 1,731 to 2,098 s each on 32 vCPUs (AMD EPYC, Intel Xeon).", "single points of a free atom or molecule in VASP, in several spin states (r²SCAN, r²SCAN+rVV10, PBEsol, RPBE) (1 atoms): 54 s on 16 vCPUs (AMD EPYC).", "r²SCAN relaxation in VASP, after an impact (143 atoms): 6,162 s on 32 vCPUs (Intel Xeon).", "r²SCAN single point in VASP, with Bader's charges by critic2 (143 atoms): 1,373 s on 32 vCPUs (Intel Xeon)."]}